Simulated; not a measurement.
{"subject": "Diffusion of O in place of N, with one N vacancy, along the Σ13 (31-40) twin boundary of TaN (WC type)", "series": ["Vacancies, alone or with a guest, diffusing along the Σ13 (31-40) twin boundary of TaN (WC type), in which the moving element changes", "Diffusion of O in place of N, with one N vacancy, along grain boundaries of TaN (WC type), in which the boundary changes"], "method": "Plane-wave PAW r²SCAN, at a cutoff of 540 eV, with no spin–orbit coupling, zero-point energy, tunnelling or entropy. The periodic cell has 216 sites and one defect, 8.7 Å from its images. Its size is fixed, as are the atoms at its second boundary, 13.0 Å away. The perfect crystal's cell has 128 sites, and meshes that are about as dense. The perfect crystal's lowest form was also relaxed in r²SCAN in a cell of 432 sites. That changes its lowest energy by -0.14 eV in r²SCAN, and the segregation energies count from there. PBEsol and RPBE take r²SCAN's change. The perfect crystal's barriers are still the smaller cell's. A learned potential proposed the defect's forms and the hops between them, some of several atoms at once, within about 4.5 Å of the boundary. An optimiser of ours then relaxed on r²SCAN's forces the forms that might be lowest, and the forms and saddles of the lowest routes, aiming at 0.03 eV/Å, on 4 k-points and with a Gaussian smearing of 0.25 eV. Those runs had no spin. It passed by those of the host's hops that the potential, corrected by the case's DFT results, put about 0.3 eV or more under their route's top. Hops in which atoms pass from site to site in a ring round the cell were left out. Each relaxed hop was traced from end to end, in steps that move no atom by more than about 1 Å, so a short one may have no points but its ends and its top. No frequencies were calculated. Each energy is a single point on 22 k-points, with a search for lower electronic states, extrapolated from a smearing of 0.15 eV. There the program solves a few k-points and interpolates to the rest, and the search's trials take a coarser mesh. The other methods are such single points on r²SCAN's deciding structures, on 22 k-points, scaled to their own volume of TaN: PBEsol (510 eV, lengths × 0.9954) and RPBE (510 eV, lengths × 1.0098). Lengths, charges and moments are r²SCAN's. A route is a chain of hops that carries O on without end, at least partly along the named direction, and its migration barrier is its highest point over that defect's lowest form. A guest and its vacancy or extra atom travel together, within about half the cell's width, so routes on which they part are left out. Of the host's atoms only N was sent from site to site, so forms and routes with antisites weren't sought, though any that turned up count. They could raise or lower the barrier. Each migration barrier counts from the lowest state in its own cell, so where the boundary binds the mover it can have a higher one than the crystal and still carry more.", "known_errors": "In random cases without a gap, a second search, twice as hard and on another potential, changed the easiest direction's value by 0.03 eV on average (2% of the mean value), and by over 0.1 eV in 4 of 32, and the other direction's by 0.02 eV on average (1% of the mean value), and by over 0.1 eV in 3 of 32. In tests, mostly of metals' grain boundaries, a new search in a cell of about twice the area changed the easiest direction's value by 0.15 eV on average (8% of the mean value), and by over 0.1 eV in 7 of 12, and the other direction's by 0.13 eV on average (6% of the mean value), and by over 0.1 eV in 3 of 11. One ordered boundary or interface at 0 K isn't a real one, which is more disordered and has many routes. ", "lab_check": "Too few measurements could be compared to pass or fail our migration barriers in conducting compounds. The mean error of r²SCAN was 1.56 eV for 3 loosely measured activation energies of guests in films of TiN (205% of their size, with all of ours too high). Such measurements disagree widely, and a film may have open gaps between its grains.", "clean_boundary": {"method": "r²SCAN", "crystal": "WC type", "sigma": 13, "disorientation_deg": 27.8, "energy_J_m2": 2.089, "excess_volume_A": 0.3, "work_of_separation_J_m2": 4.46, "roomiest_hole_radius_A": 2.16, "roomiest_hole_radius_in_the_bulk_A": 1.84, "repeat_in_coincidence_cells": 1, "found_by": "A search of 6,827 trials on interatomic potentials, ranked by the learned PET-MAD, varied the grains' slide, the boundary's number of atoms and its repeat, at the crystal's composition. r²SCAN relaxed the lowest candidates, and this is the lowest of those that ended soundly, or the simplest that ties with it."}, "in_the_perfect_crystal": [{"defect": "O in place of N, with one N vacancy", "searched": {"PET-MAD": {"starts": 41, "forms": 11, "paths": 71}, "r²SCAN": {"forms": 9, "paths": 2, "further_tops_looked_at": 2}}, "forms": [{"form": "A", "O": {"neighbours_A": {"Ta": [2.23, 2.23, 2.23, 2.27, 2.27, 2.27]}, "next_atom_beyond_those_A": 2.86, "Voronoi_volume_A3": 11.0, "from_the_nearest_N_site_A": 0.03, "Bader_charge_e": -1.34, "moment_muB": 0.0}, "emptiest_N_site_before_it_was_emptied": {"neighbours_A": {"Ta": [2.23, 2.23, 2.23, 2.23, 2.23, 2.23]}, "next_atom_beyond_those_A": 2.88, "Voronoi_volume_A3": 10.8}, "nearest_atom_to_that_site_now_A": 2.23, "O_to_that_A": 2.91, "over_the_lowest_form_eV": {"r²SCAN": 0.0}}, {"form": "B", "O": {"neighbours_A": {"Ta": [2.24, 2.24, 2.25, 2.25, 2.26, 2.27]}, "next_atom_beyond_those_A": 2.87, "Voronoi_volume_A3": 11.0, "from_the_nearest_N_site_A": 0.01, "Bader_charge_e": -1.33, "moment_muB": 0.01}, "emptiest_N_site_before_it_was_emptied": {"neighbours_A": {"Ta": [2.23, 2.23, 2.23, 2.23, 2.23, 2.23]}, "next_atom_beyond_those_A": 2.88, "Voronoi_volume_A3": 10.8}, "nearest_atom_to_that_site_now_A": 2.21, "O_to_that_A": 4.13, "over_the_lowest_form_eV": {"r²SCAN": 0.02}}, {"form": "C", "O": {"neighbours_A": {"Ta": [2.24, 2.24, 2.25, 2.25, 2.26, 2.26]}, "next_atom_beyond_those_A": 2.89, "Voronoi_volume_A3": 11.2, "from_the_nearest_N_site_A": 0.01, "Bader_charge_e": -1.34, "moment_muB": 0.01}, "emptiest_N_site_before_it_was_emptied": {"neighbours_A": {"Ta": [2.23, 2.23, 2.23, 2.23, 2.23, 2.23]}, "next_atom_beyond_those_A": 2.88, "Voronoi_volume_A3": 10.8}, "nearest_atom_to_that_site_now_A": 2.23, "O_to_that_A": 2.95, "over_the_lowest_form_eV": {"r²SCAN": 0.07}}], "main_hops": [{"hop": 1, "between_forms": ["C", "C"], "atoms_that_move_A": [["O", 2.96]], "O_at_the_top": {"neighbours_A": {"Ta": [2.01, 2.01, 2.38, 2.39, 2.39, 2.39], "N": [2.24]}, "next_atom_beyond_those_A": 3.0, "Voronoi_volume_A3": 11.5, "Bader_charge_e": -1.39}, "top_over_its_two_ends_eV": {"r²SCAN": [3.2, 3.2]}, "top_over_the_lowest_form_eV": {"r²SCAN": 3.27}}, {"hop": 2, "between_forms": ["C", "C"], "atoms_that_move_A": [["N", 2.91]], "N_at_the_top": {"neighbours_A": {"Ta": [2.01, 2.01, 2.34, 2.34, 2.34, 2.34], "N": [2.24]}, "next_atom_beyond_those_A": 3.09, "Voronoi_volume_A3": 11.2, "Bader_charge_e": -1.72}, "top_over_its_two_ends_eV": {"r²SCAN": [4.0, 4.0]}, "top_over_the_lowest_form_eV": {"r²SCAN": 4.07}}], "lowest_route_in_any_direction": {"hops_in_a_repeat": 4, "repeat_A": 2.94, "highest_hop": 2, "migration_barrier_eV": {"r²SCAN": 4.07, "PBEsol": 3.66, "RPBE": 3.52}}}], "at_the_boundary": [{"defect": "O in place of N, with one N vacancy", "searched": {"PET-MAD": {"starts": 227, "forms": 279, "paths": 1330}, "r²SCAN": {"forms": 44, "paths": 29, "further_tops_looked_at": 18}}, "forms": [{"form": "A", "O": {"height_A": 1.79, "neighbours_A": {"Ta": [2.14, 2.14, 2.21, 2.21]}, "next_atom_beyond_those_A": 2.54, "Voronoi_volume_A3": 11.4, "from_the_nearest_N_site_A": 0.03, "Bader_charge_e": -1.31}, "emptiest_N_site_before_it_was_emptied": {"height_A": 0.44, "neighbours_A": {"Ta": [2.03, 2.1, 2.1, 2.11, 2.11]}, "next_atom_beyond_those_A": 2.59, "Voronoi_volume_A3": 9.6}, "nearest_atom_to_that_site_now_A": 1.92, "O_to_that_A": 4.89, "over_the_lowest_form_eV": {"r²SCAN": 0.0}}, {"form": "B", "O": {"height_A": 0.68, "neighbours_A": {"Ta": [2.18, 2.18, 2.23, 2.23, 2.24]}, "next_atom_beyond_those_A": 2.73, "Voronoi_volume_A3": 11.7, "from_the_nearest_N_site_A": 0.01, "Bader_charge_e": -1.32}, "emptiest_N_site_before_it_was_emptied": {"height_A": 0.44, "neighbours_A": {"Ta": [2.03, 2.1, 2.1, 2.11, 2.11]}, "next_atom_beyond_those_A": 2.59, "Voronoi_volume_A3": 9.6}, "nearest_atom_to_that_site_now_A": 1.9, "O_to_that_A": 3.01, "over_the_lowest_form_eV": {"r²SCAN": 0.4}}, {"form": "C", "O": {"height_A": 0.61, "neighbours_A": {"Ta": [2.19, 2.2, 2.21, 2.22, 2.28]}, "next_atom_beyond_those_A": 2.73, "Voronoi_volume_A3": 12.4, "from_the_nearest_N_site_A": 0.06, "Bader_charge_e": -1.33}, "emptiest_N_site_before_it_was_emptied": {"height_A": 1.76, "neighbours_A": {"Ta": [2.13, 2.13, 2.18, 2.18, 2.4]}, "next_atom_beyond_those_A": 2.67, "Voronoi_volume_A3": 11.2}, "nearest_atom_to_that_site_now_A": 2.16, "O_to_that_A": 2.94, "over_the_lowest_form_eV": {"r²SCAN": 1.1}}, {"form": "D", "O": {"height_A": 1.79, "neighbours_A": {"Ta": [2.14, 2.15, 2.21, 2.22]}, "next_atom_beyond_those_A": 2.56, "Voronoi_volume_A3": 12.1, "from_the_nearest_N_site_A": 0.03, "Bader_charge_e": -1.32}, "emptiest_N_site_before_it_was_emptied": {"height_A": 0.67, "neighbours_A": {"Ta": [2.15, 2.15, 2.21, 2.21, 2.21]}, "next_atom_beyond_those_A": 2.74, "Voronoi_volume_A3": 11.6}, "nearest_atom_to_that_site_now_A": 2.17, "O_to_that_A": 2.95, "over_the_lowest_form_eV": {"r²SCAN": 1.17}}, {"form": "E", "O": {"height_A": 0.41, "neighbours_A": {"Ta": [2.04, 2.08, 2.09, 2.16]}, "next_atom_beyond_those_A": 2.46, "Voronoi_volume_A3": 11.2, "from_the_nearest_N_site_A": 0.21, "Bader_charge_e": -1.34}, "emptiest_N_site_before_it_was_emptied": {"height_A": 0.44, "neighbours_A": {"Ta": [2.03, 2.1, 2.1, 2.11, 2.11]}, "next_atom_beyond_those_A": 2.59, "Voronoi_volume_A3": 9.6}, "nearest_atom_to_that_site_now_A": 1.89, "O_to_that_A": 3.81, "host_atoms_well_off_their_sites": 1, "over_the_lowest_form_eV": {"r²SCAN": 1.28}}, {"form": "F", "O": {"height_A": 0.44, "neighbours_A": {"Ta": [2.05, 2.09, 2.1, 2.12, 2.12]}, "next_atom_beyond_those_A": 2.59, "Voronoi_volume_A3": 9.7, "from_the_nearest_N_site_A": 0.03, "Bader_charge_e": -1.35}, "emptiest_N_site_before_it_was_emptied": {"height_A": 0.44, "neighbours_A": {"Ta": [2.03, 2.1, 2.1, 2.11, 2.11]}, "next_atom_beyond_those_A": 2.59, "Voronoi_volume_A3": 9.6}, "nearest_atom_to_that_site_now_A": 1.9, "O_to_that_A": 2.92, "host_atoms_well_off_their_sites": 1, "over_the_lowest_form_eV": {"r²SCAN": 1.88}}], "main_hops": [{"hop": 1, "between_forms": ["C", "D"], "atoms_that_move_A": [["O", 2.94]], "O_at_the_top": {"height_A": 1.65, "neighbours_A": {"Ta": [1.99, 2.18]}, "next_atom_beyond_those_A": 2.44, "Voronoi_volume_A3": 13.4, "Bader_charge_e": -1.28}, "top_over_its_two_ends_eV": {"r²SCAN": [2.71, 2.64]}, "top_over_the_lowest_form_eV": {"r²SCAN": 3.8}}, {"hop": 2, "between_forms": ["C", "B"], "atoms_that_move_A": [["N", 2.56]], "N_at_the_top": {"height_A": 0.6, "neighbours_A": {"Ta": [1.9, 1.93]}, "next_atom_beyond_those_A": 2.4, "Voronoi_volume_A3": 12.2, "Bader_charge_e": -1.58, "moment_muB": 0.02}, "top_over_its_two_ends_eV": {"r²SCAN": [3.67, 4.37]}, "top_over_the_lowest_form_eV": {"r²SCAN": 4.77}}, {"hop": 3, "between_forms": ["one that isn't listed", "one that isn't listed"], "atoms_that_move_A": [["N", 2.92]], "N_at_the_top": {"height_A": 2.95, "neighbours_A": {"Ta": [1.94, 1.98, 2.06]}, "next_atom_beyond_those_A": 2.52, "Voronoi_volume_A3": 12.6, "Bader_charge_e": -1.68, "moment_muB": 0.05}, "top_over_the_lowest_form_eV": {"r²SCAN": 5.8}}, {"hop": 4, "between_forms": ["E", "F"], "atoms_that_move_A": [["O", 2.43]], "O_at_the_top": {"height_A": 0.32, "neighbours_A": {"Ta": [1.84, 1.86, 1.97]}, "next_atom_beyond_those_A": 2.69, "Voronoi_volume_A3": 12.2, "Bader_charge_e": -1.33}, "top_over_its_two_ends_eV": {"r²SCAN": [4.61, 4.01]}, "top_over_the_lowest_form_eV": {"r²SCAN": 5.89}}], "lowest_route_along_[0001]": {"hops_in_a_repeat": 6, "repeat_A": {"[0001]": 2.89, "[5-720]": 0.0}, "highest_hop": 2, "migration_barrier_eV": {"r²SCAN": 4.77, "PBEsol": 4.63, "RPBE": 4.3}}, "lowest_route_along_[5-720]": {"hops_in_a_repeat": 29, "repeat_A": {"[0001]": 2.88, "[5-720]": 10.59}, "highest_hop": 4, "migration_barrier_eV": {"r²SCAN": 5.89, "PBEsol": 5.82, "RPBE": 5.45}}}], "result": {"in the perfect crystal": {"migration_barrier_eV": {"r²SCAN": 4.07, "PBEsol": 3.66, "RPBE": 3.52}}, "along [0001]": {"migration_barrier_eV": {"r²SCAN": 4.77, "PBEsol": 4.63, "RPBE": 4.3}}, "along [5-720]": {"migration_barrier_eV": {"r²SCAN": 5.89, "PBEsol": 5.82, "RPBE": 5.45}}, "segregation_energy_eV_negative_if_bound": {"r²SCAN": -3.86, "PBEsol": -3.76, "RPBE": -3.6}, "easiest_top_over_the_lowest_state_in_the_perfect_crystal_eV": {"r²SCAN": 0.91, "PBEsol": 0.88, "RPBE": 0.7}, "easiest_direction_less_the_perfect_crystal_eV": {"r²SCAN": 0.69, "PBEsol": 0.97, "RPBE": 0.78}, "agreement": "The methods agree on the sign. In r²SCAN, PBEsol and RPBE the migration barrier is higher along the boundary. They span 0.28 eV, or 29% of the largest.", "with_the_segregation_energy_counted": {"about": "That difference plus the segregation energy is the change in the activation energy of the flux that this defect carries, while it's dilute and in equilibrium with the perfect crystal. A strongly bound one soon fills its sites, and then gains less. Another defect may carry more.", "easiest_direction_less_the_perfect_crystal_eV": {"r²SCAN": -3.17, "PBEsol": -2.79, "RPBE": -2.82}, "agreement": "The methods agree on the sign. In r²SCAN, PBEsol and RPBE that flux has a lower activation energy along the boundary. They span 0.38 eV, or 12% of the largest."}, "log10_rates": {"about": "The common logarithm of (kT/h) exp(−E/kT), per second, with that migration barrier as E. The prefactor is assumed, and entropies and correlation are left out, so it may be off by a few powers of ten. It's for a defect that is already there.", "at_100_C": {"easiest direction": {"r²SCAN": -51.5, "PBEsol": -49.6, "RPBE": -45.2, "spread": 6.3}, "perfect crystal": {"r²SCAN": -42.1, "PBEsol": -36.5, "RPBE": -34.7, "spread": 7.4}}, "at_400_C": {"easiest direction": {"r²SCAN": -22.6, "PBEsol": -21.5, "RPBE": -19.0, "spread": 3.6}, "perfect crystal": {"r²SCAN": -17.3, "PBEsol": -14.3, "RPBE": -13.2, "spread": 4.1}}}}, "structures": {"of": "O in place of N, with one N vacancy, at the boundary, relaxed in r²SCAN", "cell_A": [[8.6542, 0.0, 0.0], [0.0, 10.5877, 0.0], [0.0, 0.0, 25.9979]], "boundary_at_z_A": 13.0, "symbols": "Ta Ta Ta Ta Ta Ta Ta Ta Ta Ta Ta Ta Ta Ta Ta Ta Ta Ta N N N N N N N N N N N N N N N Ta Ta Ta Ta Ta Ta Ta Ta Ta Ta Ta Ta Ta Ta Ta Ta Ta Ta Ta Ta Ta Ta Ta Ta Ta Ta Ta Ta Ta Ta Ta Ta Ta Ta Ta Ta Ta Ta Ta Ta Ta Ta Ta Ta Ta Ta Ta Ta Ta Ta Ta Ta Ta Ta Ta Ta Ta Ta Ta Ta Ta Ta Ta Ta Ta Ta Ta Ta Ta Ta Ta Ta Ta Ta Ta Ta Ta Ta Ta Ta Ta Ta Ta Ta Ta Ta Ta Ta Ta Ta N N N N N N N N N N N N N N N N N N N N N N N N N N N N N N N N N N N N N N N N N N N N N N N N N N N N N N N N N N N N N N N N N N N N N N N N N N N N N N N N N N N N N N N N N N N O", "lowest_form_A": [[2.16, 8.17, 0.4], [2.16, 5.35, 1.26], [0.72, 2.62, 1.75], [0.72, 2.69, 24.22], [0.72, 5.56, 24.72], [2.16, 0.36, 25.87], [5.05, 8.17, 0.4], [5.05, 5.35, 1.26], [3.61, 2.62, 1.75], [3.61, 2.69, 24.22], [3.61, 5.56, 24.72], [5.05, 0.36, 25.87], [7.93, 8.17, 0.4], [7.93, 5.35, 1.26], [6.49, 2.62, 1.75], [6.49, 2.69, 24.22], [6.49, 5.56, 24.72], [7.93, 0.36, 25.87], [0.72, 4.06, 0.29], [0.72, 6.65, 0.44], [0.72, 0.65, 1.41], [2.16, 7.12, 24.24], [0.72, 9.45, 25.33], [3.61, 4.06, 0.29], [3.61, 6.65, 0.44], [3.61, 0.65, 1.41], [5.05, 7.12, 24.24], [3.61, 9.45, 25.33], [6.49, 4.06, 0.29], [6.49, 6.65, 0.44], [6.49, 0.65, 1.41], [7.93, 7.12, 24.24], [6.49, 9.45, 25.33], [2.16, 10.25, 2.64], [2.16, 7.42, 3.36], [2.16, 4.55, 4.08], [2.16, 1.74, 4.75], [2.16, 9.46, 5.47], [2.16, 6.61, 6.18], [2.16, 3.75, 6.9], [2.16, 0.91, 7.61], [2.16, 8.64, 8.29], [2.16, 5.82, 9.0], [2.18, 2.96, 9.72], [2.16, 0.02, 10.43], [2.16, 7.9, 11.23], [2.18, 5.03, 11.74], [0.72, 10.2, 12.89], [0.72, 2.37, 13.5], [0.72, 5.23, 14.25], [2.16, 7.97, 14.75], [0.72, 0.33, 15.65], [0.72, 3.17, 16.36], [0.72, 6.04, 17.07], [0.72, 8.84, 17.74], [0.72, 1.12, 18.47], [0.72, 3.98, 19.17], [0.72, 6.83, 19.89], [0.72, 9.67, 20.61], [0.72, 1.94, 21.27], [0.72, 4.76, 21.98], [0.72, 7.61, 22.75], [0.72, 10.57, 23.42], [5.05, 10.25, 2.64], [5.05, 7.42, 3.36], [5.05, 4.55, 4.08], [5.05, 1.74, 4.75], [5.05, 9.46, 5.47], [5.05, 6.6, 6.18], [5.05, 3.75, 6.9], [5.05, 0.9, 7.61], [5.05, 8.63, 8.29], [5.05, 5.81, 9.02], [5.05, 2.95, 9.75], [5.05, 0.01, 10.42], [5.05, 7.87, 11.24], [5.05, 4.94, 11.8], [3.6, 10.22, 12.88], [3.6, 2.45, 13.33], [3.58, 5.25, 14.25], [5.05, 7.97, 14.73], [3.61, 0.35, 15.62], [3.61, 3.18, 16.31], [3.61, 6.04, 17.06], [3.61, 8.85, 17.74], [3.61, 1.13, 18.45], [3.61, 3.98, 19.16], [3.61, 6.83, 19.89], [3.61, 9.67, 20.6], [3.61, 1.94, 21.27], [3.61, 4.76, 21.98], [3.61, 7.61, 22.75], [3.61, 10.57, 23.41], [7.93, 10.25, 2.64], [7.93, 7.42, 3.36], [7.93, 4.55, 4.08], [7.93, 1.74, 4.75], [7.93, 9.46, 5.47], [7.93, 6.61, 6.18], [7.93, 3.75, 6.9], [7.93, 0.91, 7.61], [7.93, 8.64, 8.29], [7.93, 5.82, 9.0], [7.91, 2.96, 9.72], [7.94, 0.02, 10.43], [7.94, 7.9, 11.23], [7.91, 5.03, 11.74], [6.49, 10.23, 12.88], [6.5, 2.45, 13.33], [6.51, 5.25, 14.25], [7.93, 7.97, 14.75], [6.49, 0.35, 15.62], [6.49, 3.18, 16.31], [6.49, 6.04, 17.06], [6.49, 8.85, 17.74], [6.49, 1.13, 18.45], [6.49, 3.98, 19.16], [6.49, 6.83, 19.89], [6.49, 9.67, 20.6], [6.49, 1.94, 21.27], [6.49, 4.76, 21.98], [6.49, 7.61, 22.75], [6.49, 10.57, 23.42], [0.72, 8.63, 2.16], [0.72, 5.76, 2.94], [0.72, 2.99, 3.76], [0.72, 0.1, 4.29], [0.72, 7.83, 5.01], [0.72, 4.98, 5.73], [0.72, 2.11, 6.43], [0.72, 9.87, 7.12], [0.72, 7.02, 7.83], [0.72, 4.17, 8.55], [0.72, 1.35, 9.32], [0.72, 9.02, 9.91], [0.72, 6.26, 10.67], [2.14, 1.14, 12.35], [2.16, 6.52, 13.28], [2.12, 3.92, 13.43], [2.17, 9.94, 14.42], [2.15, 1.95, 15.18], [2.16, 4.82, 15.94], [2.16, 7.59, 16.76], [2.17, 10.49, 17.28], [2.17, 2.75, 17.99], [2.17, 5.6, 18.72], [2.16, 8.47, 19.42], [2.16, 0.72, 20.11], [2.16, 3.56, 20.81], [2.16, 6.41, 21.53], [2.16, 9.24, 22.3], [2.16, 1.56, 22.9], [2.16, 4.3, 23.65], [3.61, 8.63, 2.16], [3.61, 5.76, 2.95], [3.61, 2.99, 3.76], [3.61, 0.1, 4.29], [3.61, 7.83, 5.01], [3.61, 4.98, 5.73], [3.61, 2.12, 6.43], [3.61, 9.86, 7.12], [3.61, 7.01, 7.83], [3.6, 4.16, 8.55], [3.6, 1.34, 9.3], [3.61, 9.01, 9.91], [3.62, 6.26, 10.69], [3.62, 3.43, 11.28], [5.05, 1.13, 12.3], [5.05, 6.48, 13.31], [5.05, 9.95, 14.41], [5.05, 2.01, 15.08], [5.05, 4.84, 15.87], [5.05, 7.6, 16.75], [5.05, 10.5, 17.27], [5.05, 2.76, 17.98], [5.05, 5.6, 18.7], [5.05, 8.47, 19.42], [5.05, 0.72, 20.1], [5.05, 3.56, 20.8], [5.05, 6.41, 21.53], [5.05, 9.24, 22.3], [5.05, 1.57, 22.9], [5.05, 4.3, 23.65], [6.49, 8.63, 2.16], [6.49, 5.76, 2.95], [6.49, 2.99, 3.76], [6.49, 0.1, 4.29], [6.49, 7.83, 5.01], [6.49, 4.98, 5.73], [6.49, 2.12, 6.43], [6.49, 9.86, 7.12], [6.49, 7.01, 7.83], [6.49, 4.16, 8.55], [6.49, 1.34, 9.3], [6.49, 9.01, 9.91], [6.48, 6.26, 10.69], [6.48, 3.43, 11.28], [7.96, 1.14, 12.35], [7.94, 6.52, 13.28], [7.98, 3.92, 13.43], [7.93, 9.94, 14.42], [7.94, 1.95, 15.18], [7.94, 4.82, 15.94], [7.93, 7.59, 16.76], [7.93, 10.49, 17.28], [7.93, 2.75, 17.99], [7.93, 5.6, 18.72], [7.93, 8.47, 19.42], [7.93, 0.72, 20.11], [7.93, 3.56, 20.81], [7.93, 6.41, 21.53], [7.93, 9.24, 22.3], [7.93, 1.56, 22.9], [7.93, 4.3, 23.65], [0.72, 3.46, 11.21]], "top_of_the_easiest_route_A": [[2.16, 8.17, 0.4], [2.16, 5.35, 1.26], [0.72, 2.62, 1.75], [0.72, 2.69, 24.22], [0.72, 5.56, 24.72], [2.16, 0.36, 25.87], [5.05, 8.17, 0.4], [5.05, 5.35, 1.26], [3.61, 2.62, 1.75], [3.61, 2.69, 24.22], [3.61, 5.56, 24.72], [5.05, 0.36, 25.87], [7.93, 8.17, 0.4], [7.93, 5.35, 1.26], [6.49, 2.62, 1.75], [6.49, 2.69, 24.22], [6.49, 5.56, 24.72], [7.93, 0.36, 25.87], [0.72, 4.06, 0.29], [0.72, 6.65, 0.44], [0.72, 0.65, 1.41], [2.16, 7.12, 24.24], [0.72, 9.45, 25.33], [3.61, 4.06, 0.29], [3.61, 6.65, 0.44], [3.61, 0.65, 1.41], [5.05, 7.12, 24.24], [3.61, 9.45, 25.33], [6.49, 4.06, 0.29], [6.49, 6.65, 0.44], [6.49, 0.65, 1.41], [7.93, 7.12, 24.24], [6.49, 9.45, 25.33], [2.17, 10.25, 2.64], [2.17, 7.42, 3.35], [2.17, 4.56, 4.07], [2.17, 1.76, 4.74], [2.17, 9.48, 5.47], [2.18, 6.63, 6.17], [2.18, 3.78, 6.89], [2.18, 0.93, 7.62], [2.18, 8.66, 8.27], [2.19, 5.84, 9.0], [2.18, 3.01, 9.71], [2.17, 0.03, 10.41], [2.19, 7.94, 11.21], [2.31, 5.1, 11.76], [0.68, 10.11, 12.9], [0.57, 2.28, 13.57], [0.7, 5.17, 14.24], [2.14, 7.95, 14.77], [0.69, 0.28, 15.66], [0.7, 3.15, 16.36], [0.71, 6.02, 17.07], [0.71, 8.82, 17.76], [0.7, 1.11, 18.47], [0.71, 3.96, 19.17], [0.71, 6.82, 19.9], [0.71, 9.66, 20.61], [0.71, 1.93, 21.28], [0.72, 4.75, 21.98], [0.72, 7.6, 22.75], [0.72, 10.56, 23.42], [5.05, 10.25, 2.64], [5.06, 7.42, 3.35], [5.06, 4.56, 4.07], [5.06, 1.75, 4.74], [5.06, 9.48, 5.46], [5.06, 6.63, 6.17], [5.06, 3.77, 6.89], [5.06, 0.93, 7.61], [5.07, 8.66, 8.27], [5.08, 5.85, 8.98], [5.08, 2.99, 9.73], [5.04, 0.04, 10.43], [5.08, 7.92, 11.21], [5.1, 5.03, 11.72], [3.58, 10.18, 12.9], [3.55, 2.5, 13.28], [3.65, 5.27, 14.26], [5.03, 7.95, 14.76], [3.58, 0.33, 15.63], [3.58, 3.16, 16.32], [3.59, 6.02, 17.08], [3.59, 8.83, 17.75], [3.59, 1.11, 18.46], [3.59, 3.96, 19.17], [3.6, 6.82, 19.9], [3.6, 9.66, 20.61], [3.6, 1.93, 21.28], [3.6, 4.75, 21.98], [3.6, 7.6, 22.75], [3.6, 10.56, 23.42], [7.94, 10.25, 2.64], [7.94, 7.42, 3.35], [7.94, 4.56, 4.07], [7.94, 1.75, 4.74], [7.94, 9.48, 5.47], [7.95, 6.63, 6.17], [7.95, 3.77, 6.88], [7.94, 0.93, 7.6], [7.95, 8.66, 8.28], [7.97, 5.83, 9.0], [7.93, 2.99, 9.67], [7.94, 0.05, 10.43], [7.96, 7.9, 11.21], [7.96, 4.98, 11.74], [6.46, 10.19, 12.89], [6.42, 2.37, 13.45], [6.48, 5.22, 14.27], [7.92, 7.92, 14.76], [6.45, 0.3, 15.66], [6.46, 3.15, 16.37], [6.48, 6.02, 17.08], [6.47, 8.82, 17.76], [6.47, 1.1, 18.48], [6.48, 3.96, 19.18], [6.48, 6.82, 19.9], [6.48, 9.66, 20.61], [6.48, 1.93, 21.28], [6.48, 4.75, 21.98], [6.49, 7.6, 22.75], [6.49, 10.56, 23.42], [0.73, 8.63, 2.16], [0.73, 5.77, 2.94], [0.73, 3.0, 3.76], [0.73, 0.11, 4.29], [0.73, 7.85, 5.0], [0.74, 5.0, 5.72], [0.73, 2.13, 6.42], [0.73, 9.89, 7.12], [0.74, 7.04, 7.82], [0.74, 4.19, 8.53], [0.73, 1.4, 9.37], [0.73, 9.04, 9.89], [0.76, 6.31, 10.7], [2.15, 6.49, 13.32], [1.32, 3.61, 12.4], [2.14, 9.92, 14.42], [2.12, 1.98, 15.1], [2.16, 4.8, 15.87], [2.15, 7.57, 16.77], [2.15, 10.47, 17.29], [2.15, 2.74, 17.99], [2.15, 5.58, 18.71], [2.15, 8.45, 19.43], [2.15, 0.7, 20.11], [2.15, 3.55, 20.81], [2.16, 6.4, 21.53], [2.16, 9.23, 22.31], [2.16, 1.56, 22.9], [2.16, 4.3, 23.66], [3.61, 8.63, 2.16], [3.61, 5.77, 2.94], [3.61, 3.0, 3.76], [3.61, 0.11, 4.28], [3.62, 7.85, 5.0], [3.62, 5.0, 5.72], [3.62, 2.13, 6.42], [3.62, 9.89, 7.11], [3.62, 7.04, 7.81], [3.63, 4.2, 8.52], [3.61, 1.36, 9.3], [3.62, 9.05, 9.88], [3.69, 6.32, 10.62], [3.64, 3.45, 11.22], [5.0, 1.14, 12.34], [5.08, 6.53, 13.27], [5.06, 3.93, 13.44], [5.01, 9.92, 14.42], [5.03, 1.94, 15.17], [5.04, 4.8, 15.96], [5.04, 7.57, 16.77], [5.02, 10.47, 17.29], [5.03, 2.74, 18.0], [5.04, 5.58, 18.73], [5.04, 8.45, 19.43], [5.04, 0.7, 20.12], [5.04, 3.55, 20.81], [5.04, 6.4, 21.54], [5.04, 9.23, 22.31], [5.04, 1.56, 22.9], [5.05, 4.3, 23.66], [6.5, 8.63, 2.16], [6.5, 5.77, 2.94], [6.5, 3.0, 3.76], [6.5, 0.11, 4.28], [6.5, 7.85, 5.0], [6.5, 5.0, 5.71], [6.5, 2.13, 6.42], [6.5, 9.88, 7.11], [6.52, 7.04, 7.82], [6.51, 4.2, 8.51], [6.48, 1.34, 9.29], [6.51, 9.04, 9.9], [6.54, 6.28, 10.67], [6.53, 3.46, 11.2], [7.92, 1.1, 12.38], [7.95, 6.46, 13.3], [7.85, 3.89, 13.47], [7.9, 9.89, 14.43], [7.87, 1.91, 15.23], [7.92, 4.8, 15.95], [7.92, 7.57, 16.77], [7.91, 10.46, 17.3], [7.91, 2.73, 18.01], [7.92, 5.58, 18.73], [7.92, 8.45, 19.43], [7.92, 0.7, 20.12], [7.92, 3.55, 20.82], [7.93, 6.4, 21.54], [7.93, 9.23, 22.31], [7.93, 1.56, 22.9], [7.93, 4.3, 23.66], [2.11, 1.09, 12.36]]}, "run_times": ["search for forms and paths on the learned potential PET-MAD (215 atoms): 11,914 s on 16 vCPUs (AMD EPYC).", "r²SCAN relaxations of forms, paths and saddles in the DFT code, 27 runs (215 atoms): 42 to 224 s each on one H100.", "force constants on the learned potential PET-MAD, from which DFT's optimiser starts, 25 runs (215 atoms): 53 to 334 s each on 8 vCPUs (AMD EPYC, Intel Xeon).", "search for forms and paths on the learned potential PET-MAD, 17 runs (127 to 215 atoms): 3 to 2,978 s each on 8 vCPUs (AMD EPYC, Intel Xeon).", "r²SCAN single point, with a search for lower electronic states, in the DFT code, 19 runs (127 to 432 atoms): 46 to 244 s each on one H100.", "PBEsol stresses of the perfect crystal, for its lattice, in the DFT code (2 atoms): 7 s on 16 vCPUs (AMD EPYC).", "PBEsol single point, with a search for lower electronic states, in the DFT code, 7 runs (127 to 216 atoms): 30 to 45 s each on one H100.", "RPBE stresses of the perfect crystal, for its lattice, in the DFT code (2 atoms): 10 s on 16 vCPUs (AMD EPYC).", "RPBE single point, with a search for lower electronic states, in the DFT code, 7 runs (127 to 216 atoms): 24 to 58 s each on one H100.", "r²SCAN relaxations of forms, paths and saddles in the DFT code, 10 runs (127 atoms): 647 to 3,952 s each on 8 vCPUs (AMD EPYC, Intel Xeon).", "r²SCAN single point, with a search for lower electronic states, in the DFT code (128 atoms): 2,145 s on 16 vCPUs (Intel Xeon).", "PBEsol single point, with a search for lower electronic states, in the DFT code (128 atoms): 1,589 s on 16 vCPUs (Intel Xeon).", "RPBE single point, with a search for lower electronic states, in the DFT code (128 atoms): 1,427 s on 16 vCPUs (Intel Xeon).", "r²SCAN relaxation (127 atoms): 221 s on 8 vCPUs (AMD EPYC).", "r²SCAN relaxation (431 atoms): 41 s on one H100."]}